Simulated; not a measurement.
{"reaction": "NbF5 + SiCl2 → Nb(SiCl2F)F4", "what": "Insertion in the gas: SiCl2 inserts into the Nb–F bond.", "about": "One reaction of two uncharged molecules in the gas. The first is a precursor for atomic layer or chemical vapour deposition, a fragment of one or the product of its earlier exchanges, and the other a co-reactant, etchant, by-product or radical that it may meet. Such reactions run where doses overlap, and are only analogues of those on a surface. The reaction was listed by rule, so the same pair may react faster in another way, and its molecules may never have been made. Each is taken as a monomer, though some, such as BH3 and many of Al's, dimerise. Formulas show which atoms are joined, and no multiple bonds.", "method": {"program": "PySCF 2.15.1, in Gaussian basis sets with density fitting. Elements beyond Kr have scalar-relativistic core potentials, and lighter ones no relativity.", "search": "The learned potential OrbMol-v2 searched each molecule's shapes, conformers and spins. It sought the path from random guesses with the bonds half made, and by drawing the free molecules together, and followed each saddle down on both sides. Isomers of one complex are taken to interconvert freely.", "structures": "The lowest few forms of each molecule and the lowest path's saddles were relaxed in ωB97X-D3(BJ), in def2-TZVP with def2-SVP on C and H. So were that path's intermediates, and the reactants' complex and the deepest one where the potential binds them by over 34 kJ/mol, in one whole spin. That functional also gave the harmonic vibrations (by finite differences), the dipoles, the Mayer bond orders and the Hirshfeld charges, whose free atoms are spherical, spin-restricted Hartree–Fock ones.", "energies": "Single points on those structures in def2-TZVPD, with no counterpoise correction. ωB97M-V is the main method, and each molecule has the spin that is lowest in it. Open shells are unrestricted, and so is a singlet saddle, pair's complex or molecule with a partly filled d shell, where ωB97X-D3(BJ) finds that lower. Those states were tested for stability only in that functional, from which the others start. The d⁰ molecules of Cr, Ru and Os were tested too, unless a doubt says otherwise, but are taken as open shells only where all four functionals prefer that by 8 kJ/mol or more, since exact exchange favours it. Other singlet molecules are restricted and untested. r²SCAN has no exact exchange, and usually puts barriers too low. Spin–orbit coupling is left out, but for the levels of free O, OH and halogen atoms, which are from separate first-order PBE0 runs in our DFT code.", "CCSD(T)": "On restricted Hartree–Fock orbitals with a frozen core, in def2-TZVPP, plus MP2's change on going to def2-QZVPP. It isn't extrapolated to a complete basis. Transition metals' outer s and p shells, and the d shells of Ga to Br and In to I, are correlated in these valence bases with no counterpoise correction, which overbinds their saddles and complexes (by up to 26 kJ/mol, or 39%, in a few tests in MP2).", "thermal_terms": "Ideal gases at 1 bar, of rigid rotors with unscaled harmonic vibrations, each in one conformer. The entropy of modes under about 100 cm⁻¹ is damped by Grimme's formula. All the methods share these terms.", "rates": "Transition-state theory from the free reactants over each saddle, with Eckart's tunnelling. That is in series with their meeting, as hard spheres 5 Å across, and with the products' parting, by detailed balance with such a meeting (or for a single product, with its falling apart at kT/h). They're forward rates, in the limit of high pressure, with any complex in a steady state. An error of 10 kJ/mol changes one eightfold at 300 °C. The shared entropies' error can be tenfold too, and isn't in the spread."}, "known_errors": ["Against measurements on small molecules, ωB97M-V missed three of our five marks. Its reaction enthalpies are off by 7 kJ/mol on average (8%) in 27 cases with no transition metal, which passed, and by 20 (24%) in 14 with one, which missed. Its 16 rates of abstraction are off threefold on average, which passed. Its 12 other rates are off twentyfold, and their changes between like cases by 106%, which missed. The worst are its only two of transition metals: Ti(NMe2)4 with NH3 is ten million times too slow, for no known reason, and Fe(CO)4 with H2, which changes spin, 20,000 times too fast. Its 20 activation energies are off by 7 kJ/mol (42%), which missed. In that order CCSD(T), which lacks that Ti case, is off by 6%, 16%, elevenfold, eightfold and 21%. Four more cases have no calculated rate. Nearly all the rates are of silanes and germanes, and none is of Mo, W, Ru, Rh or Ir, nor of an exchange between centres, a silylation, an addition to an oxo or a transfer of O.", "In 47 random cases with a rate, most of them small, a separate search from other random starts gave one over ten times higher in 1 (2%), by 300,000 times, and over ten times lower in 2.", "DFT refines only the potential's lowest saddle for a stage, unless that fails. "], "molecules": {"NbF5": {"spin": "singlet", "reacting_bonds": ["Nb–F 1.87 Å, order 0.93"], "charges_e": ["Nb +1.16"], "dipole_D": 0.01, "symmetry_number": 6}, "SiCl2": {"spin": "singlet", "dipole_D": 0.89, "symmetry_number": 2}, "Nb(SiCl2F)F4": {"spin": "singlet", "reacting_bonds": ["Nb–Si 2.60 Å, order 0.93", "Si–F 1.59 Å, order 1.19"], "charges_e": ["Nb +0.96", "Si +0.27"], "dipole_D": 1.19, "symmetry_number": 1}}, "the_parted_bond_in_the_product": "Nb–F 3.57 Å, order 0.00", "reaction_enthalpy_at_298_K_kJ_mol": {"ωB97M-V": -109.6, "PW6B95-D3(BJ)": -118.0, "PBE0-D3(BJ)": -126.7, "r²SCAN-D4": -124.4, "CCSD(T)": -118.6, "range": "17.1 kJ/mol, 14% of their mean size", "signs": "agree"}, "of_which_zero_point_kJ_mol": 6.3, "reaction_entropy_at_298_K_J_mol_K": -146.7, "ωB97M-V_reaction_free_energy_at_1_bar_kJ_mol": {"100 °C": -54.0, "200 °C": -38.2, "300 °C": -22.6, "400 °C": -6.9}, "paths": [{"whole_spin": "singlet", "tries": 64, "path": "The lowest found. A lower one may exist.", "stages": [{"no_barrier": "On the potential the free reactants can fall together into the product with no barrier. ωB97X-D3(BJ) single points at 24 places on that approach, from +0 to -155 kJ/mol over those molecules in their lowest spins, show none over 4 kJ/mol, though one between two of them wouldn't show, and that functional and basis tend to bind more than ωB97M-V does."}], "lowest_complexes_found": [{"what": "the reactants' complex", "enthalpy_over_the_free_reactants_at_298_K_kJ_mol": {"ωB97M-V": -63.3, "PW6B95-D3(BJ)": -62.5, "PBE0-D3(BJ)": -57.0, "r²SCAN-D4": -62.2, "range": "6.3 kJ/mol, 10% of their mean size", "signs": "agree"}, "entropy_at_298_K_J_mol_K": -157.4, "parting": ["Nb–F 2.15 Å, order 0.31"], "forming": ["Nb–Si 3.35 Å, order 0.04", "Si–F 1.78 Å, order 0.65"], "other_bonds_between_the_two": ["Nb–Cl 2.47 Å, order 0.69"], "charge_on_the_first_reactants_atoms_e": 0.0}]}], "rates": {"no_saddle": "The methods enter only by the reaction's free energy, so their agreement says nothing of the rate's error.", "°C": [100, 200, 300, 400], "log10_rate_constant_cm3_per_molecule_and_s": {"hard spheres": [-9.6, -9.5, -9.5, -9.4]}, "ωB97M-V_log10_chance_per_collision": [0.0, 0.0, 0.0, 0.0], "ωB97M-V_limited_at_300_°C_by": "the reactants' meeting, so this is only a ceiling, and the need to line up can make the real rate far lower"}, "doubts": ["A single product has to lose its energy in collisions, so at a reactor's low pressure the rate can be far lower, or the product may fall apart in another way."], "run_times": ["search over shapes, conformers and spins, with the learned potential OrbMol-v2, 3 runs (3 to 9 atoms): 10 to 29 s each on 4 vCPUs (AMD EPYC).", "ωB97X-D3(BJ) relaxations and vibrations, and single points in four functionals, in PySCF (6 atoms): 133 s on 8 vCPUs (AMD EPYC).", "ωB97X-D3(BJ) relaxations and vibrations, and single points in four functionals, in PySCF (3 atoms): 74 s on 4 vCPUs (AMD EPYC).", "ωB97X-D3(BJ) relaxations and vibrations, and single points in four functionals, in PySCF (9 atoms): 464 s on 16 vCPUs (AMD EPYC).", "search for a reaction's path, with the learned potential OrbMol-v2 (9 atoms): 180 s on 16 vCPUs (AMD EPYC).", "ωB97X-D3(BJ) single points along a path, in PySCF (9 atoms): 323 s on 16 vCPUs (AMD EPYC).", "ωB97X-D3(BJ) relaxation of a complex, its vibrations, and single points in four functionals, in PySCF (9 atoms): 843 s on 16 vCPUs (AMD EPYC).", "CCSD(T) in a triple-zeta basis, and MP2 in that and a quadruple-zeta one, in PySCF (6 atoms): 463 s on 8 vCPUs (AMD EPYC).", "CCSD(T) in a triple-zeta basis, and MP2 in that and a quadruple-zeta one, in PySCF (3 atoms): 32 s on 4 vCPUs (AMD EPYC).", "CCSD(T) in a triple-zeta basis, and MP2 in that and a quadruple-zeta one, in PySCF (9 atoms): 1,959 s on 16 vCPUs (AMD EPYC)."]}